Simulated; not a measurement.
{"subject": "A substitution in water: the Si–O bond of Si(OH)₃–OH, attacked in water by water, helped by NH₄⁺, with 3 further water molecules", "context": "The molecule can be a dissolved product of etching. The etchant is met in ammonium salts. Clusters and etchants are crossed systematically, so this needn't be a workable etch, and one step's rate isn't a film's etch rate.", "cluster_smiles": "O[Si:1](O)(O)[OH:2]", "etchant_smiles": "[OH2:3].[NH4+]", "numbered_atoms": "1 is the centre, 2 leaves it, and 3 or an atom like it attacks. Protons on N, O, S and halogens are free to move, so the names are of the starting forms.", "total_charge": 1, "method": {"search": "A learned potential (OrbMol-v2), with a correction for the solvent that we fitted to DFT, searched at random for the complexes, intermediates and saddles, with protons passing directly or by way of the other molecules. It kept only paths on which the named etchant breaks the named bond, though a water may bind the centre too, and which leave the cluster's other bonds whole. So an attack by another of the molecules, on another bond or on a capping group may be faster. Most of that search ran on a quicker network that we taught to copy the potential, which then refined the lowest. All structures are closed shells, so no path by way of radicals, or of the solid's own electrons and holes, was searched.", "structures_and_vibrations": "B3LYP-D4 in PySCF, in a C-PCM continuum of water with SMD's radii (but at least 2 Å for metals), then converged the lowest candidates, followed each saddle downhill to both its ends by relaxations in short steps, and gave the vibrations, by differences of its forces. Its basis is def2-SVP on H to F, and def2-TZVP on heavier atoms without the main groups' f functions, with diffuse functions on N, chalcogens and halogens. Every structure, vibration and energy here is from DFT or beyond. ", "energies": "Final energies are single points by PySCF, in the def2-TZVPD basis with density fitting, in SMD's continuum of water at 25 °C, with SMD18's radii for Br and I and at least 2 Å for each metal. Elements past Kr have def2's scalar-relativistic core potentials, and there is no other relativity, no spin–orbit coupling and no counterpoise correction. The second continuum is C-PCM, with 1.2 times the van der Waals radii (1.32 Å for H, and at least 2.4 Å for metals) and no surface tensions. The values in a vacuum are on the same structures. There most ions with two or more negative charges don't bind their last electrons, which only the basis holds in. CCSD(T) is a composite estimate of its basis limit in a vacuum, with ωB97M-V's solvation energy added: Hartree–Fock in quadruple zeta, MP2's correlation extrapolated from triple and quadruple zeta (both by PySCF), and Psi4's DLPNO-CCSD(T) less its local MP2 in triple zeta, with its normal cut-offs, but for a tight one on pairs and looser ones on triples. The bases are jun-cc-pV(n+d)Z for H, B to F and Al to Cl, cc-pwCVnZ for the d block, and aug-cc-pwCVnZ less its highest diffuse shell for the heavier p block, with core potentials from Cu on. The d block's outer cores and the heavier p block's d shells are correlated, and other cores are frozen. On 14 small reactions of ours, the local approximation was 0.014 eV (0.6% of their mean size) from canonical CCSD(T) on average, and at most 0.04 eV (3%), and bound every complex a little too weakly.", "charges_and_bond_orders": "Charges, Wiberg's bond orders (both in intrinsic atomic orbitals) and frontier levels are ωB97M-V's in SMD. Atoms are numbered by their lines in that point's own structure, and angles are in degrees.", "free_energies": "A free energy adds to each method's energy the zero-point and thermal terms of a rigid rotor and harmonic oscillator, with Grimme's free-rotor entropy for soft modes, at 1 mol/L. Each state is the lowest arrangement that was found for it, with no symmetry number or entropy of conformers, so values are for one bond. Changes of conformer and of hydrogen bonds, the moves of protons away from an intermediate's centre or within the reactants' and products' complexes, and a metal's uptake of water are all taken to be fast.", "barriers_and_rates": "The barrier is the largest rise in free energy along the path, from the separate reactants, their complex, or any intermediate that is reached before that rise's top. B3LYP-D4, with estimated thermal terms, judges which minima off the path are so reached. But where such a minimum seemed deep enough to raise the barrier, and its way in lay within about 30 kJ/mol of that top, ωB97M-V at 25 °C settles it for all methods. Every method's barrier is along the path that is lowest by ωB97M-V, which needn't be its own lowest. Rates are Eyring's, with no tunnelling or recrossing. The continuum is that of pure water at 25 °C at every temperature, which is a rough stand-in for a hot or concentrated bath, and its own entropy is counted in the energy. Bringing molecules together costs a gas's entropy here, so a barrier from the separate reactants probably grows too fast with temperature, by roughly 15 kJ/mol in 100 K, and these rates give no reliable activation energy."}, "known_errors": "These calculations missed their check against measurements, in every method. On 31 measured rates of molecules in water, ωB97M-V's barriers are 13 kJ/mol (17%) off on average, which is over a hundredfold in rate. It orders 49 of 53 clearly different pairs of molecules' rates rightly, but its differences are about as far off as the measured ones are large. Against 19 etch rates of Si, Ge and their compounds, each taken as one site's barrier, it's 27 kJ/mol (30%) off, and orders only 16 of 21 clear pairs rightly, so it doesn't predict selectivities. Its 22 activation energies are 30 kJ/mol (51%) too low on average. No molecule tested an oxidation, fluoride's attack on Si, or any bond of Si or Ge but Si–O, and nothing tested HfO₂, ZrO₂, a low-k film or any III–V compound but AlN. For Si–O bonds, ωB97M-V's barriers are 13 kJ/mol (19%) too high on average for four methylsiloxanes with H₃O⁺ and OH⁻, but 30 (30%) too low against six etch rates of silica. Water's own path also runs in such a bath, so a barrier above water's doesn't mean that this etchant slows the step. In our own tests, three new searches in place of the one, with an earlier and less thorough way of following them up, moved 102 barriers by 4 kJ/mol (6%) on average, 13 of them by over 10, and by at most 26. Converging and vibrating the structures again in a triple-zeta basis on every atom moved 21 smaller cases' barriers by 1.2 kJ/mol (1.4%) on average, and by at most 4. The forces leave out the grid's response. Adding it, on a finer grid, moved 34 structures' free energies by 0.3 kJ/mol on average (0.4% of a typical barrier), and by at most 3.", "separate_reactants": {"about": "The zero of every level is the cluster alone at 1 mol/L, and the etchant together with its waters at 1 mol/L, each in the continuum. The etchant's waters are arranged as in a further search, for forms with fewer hydrogen bonds, whose softer vibrations lower the free energy. ", "cluster": {"centre": "Si2", "centre's_charge": 1.97, "centre's_neighbours": [{"atoms": "Si2–O5", "group": "OH, which leaves", "length_ang": 1.635, "bond_order": 0.75, "charge": -0.92, "hydrogen_bonds_accepted": 0}, {"atoms": "Si2–O1", "group": "OH", "length_ang": 1.635, "bond_order": 0.75, "charge": -0.92, "hydrogen_bonds_accepted": 0, "angle_from_the_leaving_atom": 114}, {"atoms": "Si2–O3", "group": "OH", "length_ang": 1.635, "bond_order": 0.75, "charge": -0.92, "hydrogen_bonds_accepted": 0, "angle_from_the_leaving_atom": 101}, {"atoms": "Si2–O4", "group": "OH", "length_ang": 1.635, "bond_order": 0.75, "charge": -0.92, "hydrogen_bonds_accepted": 0, "angle_from_the_leaving_atom": 114}], "highest_filled_eV": -11.397, "lowest_empty_eV": 0.559}, "etchant_with_its_waters": {"molecules": "NH₄⁺ + 4 H₂O", "highest_filled_eV": -11.827, "imaginary_modes_counted_as_real_per_cm": ["42i", "26i", "24i"]}}, "mechanism": "associative: the centre takes a new group, and the bond breaks afterwards", "lowest_path_found": [{"point": "the reactants' complex", "molecules": "SiH₄O₄ + NH₄⁺ + 4 H₂O", "free_energy_at_25_C_kJ_per_mol": {"ωB97M-V": 26.1, "PBE0-D3(BJ)": 18.8, "r²SCAN-D4": 14.7, "LC-ωPBE-D3(BJ)": 30.7, "CCSD(T)": 30.8, "ωB97M-V in C-PCM": 25.1}, "energy_without_thermal_terms_by_ωB97M-V_kJ_per_mol": -64.3, "centre": "Si2", "centre's_charge": 1.94, "centre's_neighbours": [{"atoms": "Si2–O5", "group": "OH, which leaves", "length_ang": 1.635, "bond_order": 0.75, "charge": -0.92, "hydrogen_bonds_accepted": 1}, {"atoms": "Si2–O1", "group": "OH", "length_ang": 1.636, "bond_order": 0.76, "charge": -0.91, "hydrogen_bonds_accepted": 0, "angle_from_the_leaving_atom": 114}, {"atoms": "Si2–O3", "group": "OH", "length_ang": 1.652, "bond_order": 0.71, "charge": -0.89, "hydrogen_bonds_accepted": 1, "angle_from_the_leaving_atom": 102}, {"atoms": "Si2–O4", "group": "OH", "length_ang": 1.623, "bond_order": 0.79, "charge": -0.94, "hydrogen_bonds_accepted": 0, "angle_from_the_leaving_atom": 113}]}, {"point": "saddle 1", "what": "Between the two ends of its descents, Si2–O6 forms and H15 moves from O6 to O8.", "unstable_mode_per_cm": "352i", "that_mode_mostly_changes": ["O6–H15", "O8–H15"], "free_energy_at_25_C_kJ_per_mol": {"ωB97M-V": 96.5, "PBE0-D3(BJ)": 88.7, "r²SCAN-D4": 75.6, "LC-ωPBE-D3(BJ)": 97.1, "CCSD(T)": 107.0, "ωB97M-V in C-PCM": 104.4}, "energy_without_thermal_terms_by_ωB97M-V_kJ_per_mol": -2.0, "note": "By ωB97M-V, with the thermal terms, it lies under a neighbouring minimum, and so is no barrier from that side.", "centre": "Si2", "centre's_charge": 1.87, "centre's_neighbours": [{"atoms": "Si2–O5", "group": "OH, which leaves", "length_ang": 1.688, "bond_order": 0.66, "charge": -0.89, "hydrogen_bonds_accepted": 1}, {"atoms": "Si2–O1", "group": "OH", "length_ang": 1.733, "bond_order": 0.61, "charge": -0.96, "hydrogen_bonds_accepted": 0, "angle_from_the_leaving_atom": 91}, {"atoms": "Si2–O3", "group": "OH", "length_ang": 1.696, "bond_order": 0.66, "charge": -0.89, "hydrogen_bonds_accepted": 1, "angle_from_the_leaving_atom": 118}, {"atoms": "Si2–O4", "group": "OH", "length_ang": 1.678, "bond_order": 0.71, "charge": -0.92, "hydrogen_bonds_accepted": 0, "angle_from_the_leaving_atom": 123}, {"atoms": "Si2–O6", "group": "OH", "length_ang": 1.875, "bond_order": 0.43, "charge": -0.78, "hydrogen_bonds_accepted": 2, "angle_from_the_leaving_atom": 85}], "other_changing_bonds": [{"atoms": "O6–H15", "length_ang": 1.28, "bond_order": 0.36}, {"atoms": "O8–H15", "length_ang": 1.15, "bond_order": 0.48}]}, {"point": "intermediate 1", "what": "an adduct", "molecules": "SiH₅O₅⁻ + H₃O⁺ + NH₄⁺ + 2 H₂O", "free_energy_at_25_C_kJ_per_mol": {"ωB97M-V": 99.5, "PBE0-D3(BJ)": 90.8, "r²SCAN-D4": 77.9, "LC-ωPBE-D3(BJ)": 98.9, "CCSD(T)": 109.6, "ωB97M-V in C-PCM": 108.6}, "energy_without_thermal_terms_by_ωB97M-V_kJ_per_mol": -2.3, "centre": "Si2", "centre's_charge": 1.87, "centre's_neighbours": [{"atoms": "Si2–O5", "group": "OH, which leaves", "length_ang": 1.822, "bond_order": 0.47, "charge": -0.81, "hydrogen_bonds_accepted": 2}, {"atoms": "Si2–O1", "group": "OH", "length_ang": 1.7, "bond_order": 0.65, "charge": -0.89, "hydrogen_bonds_accepted": 1, "angle_from_the_leaving_atom": 89}, {"atoms": "Si2–O3", "group": "OH", "length_ang": 1.694, "bond_order": 0.65, "charge": -0.89, "hydrogen_bonds_accepted": 1, "angle_from_the_leaving_atom": 85}, {"atoms": "Si2–O4", "group": "OH", "length_ang": 1.686, "bond_order": 0.7, "charge": -0.93, "hydrogen_bonds_accepted": 0, "angle_from_the_leaving_atom": 87}, {"atoms": "Si2–O10", "group": "OH", "length_ang": 1.75, "bond_order": 0.61, "charge": -0.96, "hydrogen_bonds_accepted": 0, "angle_from_the_leaving_atom": 175}]}, {"point": "saddle 2", "what": "Between the two ends of its descents, Si2–O5 breaks and H15 moves from O6 to O5.", "unstable_mode_per_cm": "512i", "that_mode_mostly_changes": ["O5–H15", "O6–H15"], "free_energy_at_25_C_kJ_per_mol": {"ωB97M-V": 94.2, "PBE0-D3(BJ)": 85.4, "r²SCAN-D4": 72.4, "LC-ωPBE-D3(BJ)": 92.6, "CCSD(T)": 104.8, "ωB97M-V in C-PCM": 103.1}, "energy_without_thermal_terms_by_ωB97M-V_kJ_per_mol": -0.8, "note": "By ωB97M-V, with the thermal terms, it lies under a neighbouring minimum, and so is no barrier from that side.", "centre": "Si2", "centre's_charge": 1.88, "centre's_neighbours": [{"atoms": "Si2–O5", "group": "OH, which leaves", "length_ang": 1.895, "bond_order": 0.42, "charge": -0.77, "hydrogen_bonds_accepted": 2}, {"atoms": "Si2–O1", "group": "OH", "length_ang": 1.688, "bond_order": 0.67, "charge": -0.89, "hydrogen_bonds_accepted": 1, "angle_from_the_leaving_atom": 87}, {"atoms": "Si2–O3", "group": "OH", "length_ang": 1.69, "bond_order": 0.66, "charge": -0.89, "hydrogen_bonds_accepted": 1, "angle_from_the_leaving_atom": 84}, {"atoms": "Si2–O4", "group": "OH", "length_ang": 1.676, "bond_order": 0.71, "charge": -0.92, "hydrogen_bonds_accepted": 0, "angle_from_the_leaving_atom": 89}, {"atoms": "Si2–O10", "group": "OH", "length_ang": 1.727, "bond_order": 0.62, "charge": -0.96, "hydrogen_bonds_accepted": 0, "angle_from_the_leaving_atom": 178}], "other_changing_bonds": [{"atoms": "O5–H15", "length_ang": 1.247, "bond_order": 0.39}, {"atoms": "O6–H15", "length_ang": 1.176, "bond_order": 0.45}]}, {"point": "the products' complex", "molecules": "SiH₄O₄ + NH₄⁺ + 4 H₂O", "free_energy_at_25_C_kJ_per_mol": {"ωB97M-V": 28.5, "PBE0-D3(BJ)": 20.0, "r²SCAN-D4": 16.0, "LC-ωPBE-D3(BJ)": 32.7, "CCSD(T)": 33.4, "ωB97M-V in C-PCM": 25.0}, "energy_without_thermal_terms_by_ωB97M-V_kJ_per_mol": -63.2, "centre": "Si2", "centre's_charge": 1.95, "centre's_neighbours": [{"atoms": "Si2–O5", "group": "OH₂, which leaves", "length_ang": 3.726, "bond_order": 0, "charge": -0.74, "hydrogen_bonds_accepted": 2}, {"atoms": "Si2–O1", "group": "OH", "length_ang": 1.65, "bond_order": 0.71, "charge": -0.9, "hydrogen_bonds_accepted": 1}, {"atoms": "Si2–O3", "group": "OH", "length_ang": 1.628, "bond_order": 0.76, "charge": -0.93, "hydrogen_bonds_accepted": 1}, {"atoms": "Si2–O4", "group": "OH", "length_ang": 1.635, "bond_order": 0.75, "charge": -0.92, "hydrogen_bonds_accepted": 0}, {"atoms": "Si2–O10", "group": "OH", "length_ang": 1.628, "bond_order": 0.77, "charge": -0.94, "hydrogen_bonds_accepted": 0}]}], "barrier": {"at_25_C_kJ_per_mol": {"ωB97M-V": 99.5, "PBE0-D3(BJ)": 90.8, "r²SCAN-D4": 77.9, "LC-ωPBE-D3(BJ)": 98.9, "CCSD(T)": 109.6, "ωB97M-V in C-PCM": 108.6}, "range_over_the_methods_kJ_per_mol": 31.7, "that_range_as_percent_of_ωB97M-V's_barrier": 32, "by_ωB97M-V_it_runs": "from the separate reactants to intermediate 1", "its_parts_by_ωB97M-V_kJ_per_mol": {"energy_in_a_vacuum": 3.2, "the_continuum": -5.5, "zero_point_energy": 29.8, "thermal_enthalpy": -16.3, "minus_T_times_entropy": 88.3}, "the_same_rise_by_the_structures'_B3LYP-D4_kJ_per_mol": 97.1}, "rates": [{"celsius": 25, "barrier_by_ωB97M-V_kJ_per_mol": 99.5, "log10_of_the_rate_per_second_with_1_mol_per_L_of_etchant": {"ωB97M-V": -4.6, "PBE0-D3(BJ)": -3.1, "r²SCAN-D4": -0.9, "LC-ωPBE-D3(BJ)": -4.5, "CCSD(T)": -6.4, "ωB97M-V in C-PCM": -6.2}, "log10_of_the_dilute_rate_constant_from_the_separate_reactants_by_ωB97M-V_L_per_mol_s": -4.6}, {"celsius": 80, "barrier_by_ωB97M-V_kJ_per_mol": 115.0, "log10_of_the_rate_per_second_with_1_mol_per_L_of_etchant": {"ωB97M-V": -4.1, "PBE0-D3(BJ)": -2.9, "r²SCAN-D4": -1.0, "LC-ωPBE-D3(BJ)": -4.0, "CCSD(T)": -5.6, "ωB97M-V in C-PCM": -5.5}}], "another_path": {"mechanism": "associative: the centre takes a new group, and the bond breaks afterwards", "points": ["the reactants' complex", {"point": "saddle 3", "what": "Between the two ends of its descents, Si2–O10 forms.", "unstable_mode_per_cm": "157i", "that_mode_mostly_changes": ["Si2–O10"], "free_energy_at_25_C_kJ_per_mol": {"ωB97M-V": 70.9, "PBE0-D3(BJ)": 69.6, "r²SCAN-D4": 62.5, "LC-ωPBE-D3(BJ)": 77.2, "CCSD(T)": 78.4, "ωB97M-V in C-PCM": 70.0}, "energy_without_thermal_terms_by_ωB97M-V_kJ_per_mol": -23.2, "note": "By ωB97M-V, with the thermal terms, it lies under a neighbouring minimum, and so is no barrier from that side.", "centre": "Si2", "centre's_charge": 1.91, "centre's_neighbours": [{"atoms": "Si2–O5", "group": "OH, which leaves", "length_ang": 1.662, "bond_order": 0.7, "charge": -0.88, "hydrogen_bonds_accepted": 1}, {"atoms": "Si2–O1", "group": "OH", "length_ang": 1.65, "bond_order": 0.74, "charge": -0.91, "hydrogen_bonds_accepted": 0, "angle_from_the_leaving_atom": 118}, {"atoms": "Si2–O3", "group": "OH", "length_ang": 1.654, "bond_order": 0.72, "charge": -0.89, "hydrogen_bonds_accepted": 1, "angle_from_the_leaving_atom": 117}, {"atoms": "Si2–O4", "group": "OH", "length_ang": 1.689, "bond_order": 0.66, "charge": -0.9, "hydrogen_bonds_accepted": 1, "angle_from_the_leaving_atom": 97}, {"atoms": "Si2–O10", "group": "OH₂", "length_ang": 2.256, "bond_order": 0.22, "charge": -0.74, "hydrogen_bonds_accepted": 0, "angle_from_the_leaving_atom": 82}]}, {"point": "intermediate 2", "what": "an adduct", "molecules": "SiH₆O₅ + NH₄⁺ + 3 H₂O", "free_energy_at_25_C_kJ_per_mol": {"ωB97M-V": 73.2, "PBE0-D3(BJ)": 70.1, "r²SCAN-D4": 62.3, "LC-ωPBE-D3(BJ)": 77.3, "CCSD(T)": 80.3, "ωB97M-V in C-PCM": 74.3}, "energy_without_thermal_terms_by_ωB97M-V_kJ_per_mol": -27.2, "centre": "Si2", "centre's_charge": 1.89, "centre's_neighbours": [{"atoms": "Si2–O5", "group": "OH, which leaves", "length_ang": 1.675, "bond_order": 0.68, "charge": -0.89, "hydrogen_bonds_accepted": 1}, {"atoms": "Si2–O1", "group": "OH", "length_ang": 1.662, "bond_order": 0.73, "charge": -0.92, "hydrogen_bonds_accepted": 0, "angle_from_the_leaving_atom": 119}, {"atoms": "Si2–O3", "group": "OH", "length_ang": 1.67, "bond_order": 0.7, "charge": -0.9, "hydrogen_bonds_accepted": 1, "angle_from_the_leaving_atom": 118}, {"atoms": "Si2–O4", "group": "OH", "length_ang": 1.718, "bond_order": 0.62, "charge": -0.9, "hydrogen_bonds_accepted": 1, "angle_from_the_leaving_atom": 93}, {"atoms": "Si2–O10", "group": "OH₂", "length_ang": 2.002, "bond_order": 0.34, "charge": -0.71, "hydrogen_bonds_accepted": 0, "angle_from_the_leaving_atom": 85}]}, {"point": "saddle 4", "what": "Between the two ends of its descents, H15 moves from O6 to O8.", "unstable_mode_per_cm": "351i", "that_mode_mostly_changes": ["O6–H15", "O8–H15"], "free_energy_at_25_C_kJ_per_mol": {"ωB97M-V": 93.2, "PBE0-D3(BJ)": 85.3, "r²SCAN-D4": 72.2, "LC-ωPBE-D3(BJ)": 93.7, "CCSD(T)": 103.5, "ωB97M-V in C-PCM": 99.7}, "energy_without_thermal_terms_by_ωB97M-V_kJ_per_mol": -3.9, "note": "By ωB97M-V, with the thermal terms, it lies under a neighbouring minimum, and so is no barrier from that side.", "centre": "Si2", "centre's_charge": 1.87, "centre's_neighbours": [{"atoms": "Si2–O5", "group": "OH, which leaves", "length_ang": 1.693, "bond_order": 0.66, "charge": -0.88, "hydrogen_bonds_accepted": 1}, {"atoms": "Si2–O1", "group": "OH", "length_ang": 1.741, "bond_order": 0.62, "charge": -0.96, "hydrogen_bonds_accepted": 0, "angle_from_the_leaving_atom": 95}, {"atoms": "Si2–O3", "group": "OH", "length_ang": 1.696, "bond_order": 0.66, "charge": -0.89, "hydrogen_bonds_accepted": 1, "angle_from_the_leaving_atom": 117}, {"atoms": "Si2–O4", "group": "OH", "length_ang": 1.677, "bond_order": 0.7, "charge": -0.93, "hydrogen_bonds_accepted": 0, "angle_from_the_leaving_atom": 122}, {"atoms": "Si2–O6", "group": "OH", "length_ang": 1.853, "bond_order": 0.44, "charge": -0.78, "hydrogen_bonds_accepted": 2, "angle_from_the_leaving_atom": 85}], "other_changing_bonds": [{"atoms": "O6–H15", "length_ang": 1.278, "bond_order": 0.36}, {"atoms": "O8–H15", "length_ang": 1.15, "bond_order": 0.48}]}, "intermediate 1", "saddle 2", "the products' complex"], "barrier_at_25_C_kJ_per_mol": {"ωB97M-V": 99.5, "PBE0-D3(BJ)": 90.8, "r²SCAN-D4": 77.9, "LC-ωPBE-D3(BJ)": 98.9, "CCSD(T)": 109.6, "ωB97M-V in C-PCM": 108.6}}, "other_saddles_or_held_points": {"about": "These are the structures' own B3LYP-D4 energies, with no thermal terms, above the reactants' complex. None is on the paths above.", "list": [{"between": ["the products' complex", "an adduct"], "is_a_saddle": true, "energy_kJ_per_mol": 54.4, "changing_bonds_ang": ["Si–O 2.22"]}, {"between": ["intermediate 1", "an adduct"], "is_a_saddle": true, "energy_kJ_per_mol": 72.4, "changing_bonds_ang": ["O–H 1.28", "O–H 1.15"]}, {"between": ["the products' complex", "intermediate 2"], "is_a_saddle": true, "energy_kJ_per_mol": 94.5, "changing_bonds_ang": ["O–H 1.46", "O–H 1.19", "O–H 1.02", "O–H 1.55", "O–H 1.22", "O–H 1.05"]}, {"between": ["intermediate 2", "an adduct"], "is_a_saddle": true, "energy_kJ_per_mol": 94.9, "changing_bonds_ang": ["O–H 1.46", "O–H 1.19", "O–H 1.02", "O–H 1.55", "O–H 1.23", "O–H 1.05"]}]}, "starts_in_the_search": 10770, "series": ["Si–OH, with OH or OSiH₃ on the centre, in which what changes is the number of OSiH₃ groups on the centre", "Si–OH, with OH or F on the centre, in which what changes is the number of F groups on the centre", "Si(OH)₃ bound to a precursor's leftover group, in which what changes is the group that leaves", "Si–OH, with OH or CH₃ on the centre, in which what changes is the number of CH₃ groups on the centre", "Si(OH)₃–OH with each etchant"], "structures_ang": {"the separate cluster": ["O -0.570 -1.533 0.011", "Si 0.000 -0.001 0.001", "O -1.111 1.107 -0.460", "O 1.263 -0.134 -1.029", "O 0.416 0.558 1.480", "H -1.345 -1.737 0.555", "H -1.536 1.007 -1.324", "H 1.793 0.654 -1.218", "H 1.091 0.079 1.984"], "the reactants' complex": ["O 1.336 1.466 3.068", "Si 0.605 1.127 1.644", "O -0.698 2.110 1.388", "O 1.787 1.326 0.550", "O -0.075 -0.359 1.581", "O 1.493 -2.411 0.746", "N -1.878 -0.883 -0.624", "O 0.528 -1.844 -1.793", "O -1.614 1.875 -1.278", "O 0.948 0.904 -1.949", "H 0.827 1.373 3.888", "H -0.609 3.048 1.618", "H 1.537 1.178 -0.408", "H 0.516 -1.123 1.358", "H 1.296 -3.286 1.116", "H 2.445 -2.283 0.892", "H -2.023 0.074 -1.001", "H -1.168 -1.373 -1.204", "H -2.759 -1.405 -0.604", "H -1.482 -0.787 0.329", "H 0.749 -2.497 -2.474", "H 0.956 -2.155 -0.962", "H -2.167 2.581 -1.645", "H -1.411 2.136 -0.354", "H 0.042 1.278 -1.889", "H 0.819 -0.071 -1.991"], "saddle 1": ["O 1.573 -2.554 -1.101", "Si 1.230 -1.101 -0.223", "O 1.999 -0.070 -1.328", "O 2.096 -1.620 1.117", "O -0.432 -1.347 -0.388", "O 0.731 0.443 0.717", "N -1.369 -0.009 2.554", "O -0.767 2.020 -0.365", "O -2.637 0.181 -0.057", "O 0.476 1.798 -2.652", "H 2.452 -2.924 -0.942", "H 2.445 -0.568 -2.030", "H 2.092 -1.038 1.890", "H -0.624 -2.180 -0.843", "H -0.040 1.296 0.154", "H 1.487 0.955 1.045", "H -0.480 0.145 2.024", "H -1.484 0.713 3.274", "H -1.362 -0.934 2.998", "H -2.145 0.045 1.871", "H -1.620 1.499 -0.379", "H -0.413 2.055 -1.309", "H -3.401 -0.042 -0.610", "H -1.925 -0.473 -0.276", "H 1.019 2.559 -2.907", "H 1.101 1.152 -2.237"], "intermediate 1": ["O -1.840 -1.002 -0.810", "Si -0.802 0.255 -1.293", "O -0.337 1.430 -0.165", "O -0.079 0.123 -2.811", "O 0.600 -0.711 -0.646", "O 0.619 -1.355 1.761", "N 2.780 0.940 -0.266", "O 0.633 1.154 2.353", "O -1.842 -2.111 1.674", "O -2.100 1.300 -1.830", "H -2.769 -0.807 -1.004", "H -0.897 2.218 -0.213", "H -0.548 0.599 -3.510", "H 0.632 -0.424 2.173", "H 0.645 -1.135 0.720", "H -1.908 -1.772 0.743", "H 1.979 0.282 -0.467", "H 0.822 -1.472 -1.203", "H 2.743 1.740 -0.908", "H 2.697 1.283 0.698", "H -0.017 1.472 2.999", "H 0.243 1.344 1.460", "H -0.326 -1.721 1.883", "H -1.985 -3.068 1.617", "H 3.678 0.458 -0.379", "H -2.622 0.978 -2.578"], "saddle 2": ["O -2.359 -0.323 -0.204", "Si -1.176 0.597 -0.980", "O -0.035 1.424 -0.046", "O -0.919 0.473 -2.632", "O -0.018 -0.881 -0.724", "O 0.481 -1.611 1.532", "N 2.618 -0.031 -1.150", "O 1.548 0.739 2.069", "O -2.056 -1.557 2.225", "O -2.257 1.932 -1.153", "H -3.219 0.123 -0.202", "H -0.297 2.344 0.102", "H -0.244 -0.157 -2.920", "H 0.961 -0.807 1.894", "H 0.233 -1.278 0.431", "H -2.307 -0.937 2.926", "H 1.642 -0.402 -1.056", "H -0.280 -1.673 -1.219", "H 3.088 -0.459 -1.956", "H 2.586 0.987 -1.276", "H 2.487 0.824 1.842", "H 1.052 1.060 1.274", "H -0.424 -1.630 1.970", "H -2.249 -1.086 1.375", "H 3.148 -0.244 -0.296", "H -2.003 2.576 -1.827"], "the products' complex": ["O 1.950 -1.073 0.127", "Si 0.841 -1.800 -0.855", "O -0.578 -1.715 -0.062", "O 1.375 -3.324 -1.114", "O 1.373 1.668 0.399", "O -0.862 1.458 1.971", "N -2.159 0.641 -0.441", "O 0.040 1.562 -2.009", "O -0.756 -1.225 2.525", "O 0.687 -1.070 -2.303", "H 2.893 -1.200 -0.063", "H -0.594 -1.624 0.937", "H 0.945 -3.869 -1.789", "H -0.985 2.158 2.630", "H -0.013 1.657 1.506", "H 0.035 -1.436 3.045", "H -3.162 0.690 -0.646", "H 1.713 0.745 0.387", "H -1.605 1.133 -1.167", "H -1.945 1.072 0.481", "H 0.592 1.790 -1.222", "H 0.245 2.221 -2.689", "H 2.134 2.231 0.606", "H -0.771 -0.238 2.461", "H -1.829 -0.342 -0.408", "H 0.437 -0.111 -2.304"], "saddle 3": ["O 0.480 -2.517 1.957", "Si 0.484 -1.135 1.056", "O -0.331 0.173 1.653", "O 2.064 -0.569 1.254", "O 0.537 -1.285 -0.599", "O 2.862 1.543 -0.359", "N 0.155 2.351 -0.245", "O -3.171 -0.344 -0.852", "O -0.918 0.502 -2.141", "O -1.625 -1.869 0.739", "H 1.348 -2.771 2.308", "H -1.280 0.067 1.816", "H 2.341 -0.362 2.159", "H 3.547 2.065 0.084", "H 2.685 0.782 0.245", "H -3.785 -0.834 -1.420", "H 1.193 2.244 -0.322", "H 1.432 -1.198 -0.965", "H -0.152 1.828 0.593", "H -0.289 1.907 -1.073", "H -2.212 -1.358 0.115", "H -2.475 0.007 -1.458", "H -0.377 -0.204 -1.716", "H -0.755 0.429 -3.094", "H -0.107 3.339 -0.174", "H -1.651 -2.791 0.439"], "intermediate 2": ["O 0.470 -2.549 1.936", "Si 0.372 -1.167 1.020", "O -0.358 0.196 1.650", "O 1.977 -0.593 1.239", "O 0.530 -1.274 -0.645", "O 2.839 1.490 -0.333", "N 0.145 2.331 -0.253", "O -3.061 -0.345 -0.764", "O -0.915 0.503 -2.193", "O -1.494 -1.823 0.718", "H 1.359 -2.735 2.272", "H -1.307 0.146 1.835", "H 2.214 -0.359 2.149", "H 3.522 1.994 0.133", "H 2.621 0.730 0.263", "H -3.714 -0.849 -1.273", "H 1.182 2.225 -0.328", "H 1.438 -1.117 -0.949", "H -0.163 1.785 0.573", "H -0.295 1.909 -1.093", "H -2.114 -1.291 0.118", "H -2.419 0.009 -1.428", "H -0.365 -0.204 -1.780", "H -0.788 0.422 -3.151", "H -0.118 3.316 -0.158", "H -1.558 -2.752 0.443"], "saddle 4": ["O 1.642 -2.584 -0.877", "Si 1.213 -1.076 -0.120", "O 1.939 -0.101 -1.303", "O 2.067 -1.481 1.265", "O -0.457 -1.319 -0.248", "O 0.751 0.481 0.772", "N -1.351 0.008 2.587", "O -0.667 2.120 -0.318", "O -2.593 0.333 -0.057", "O 0.540 1.843 -2.620", "H 1.313 -2.713 -1.778", "H 2.431 -0.615 -1.960", "H 2.530 -2.328 1.184", "H -0.683 -2.176 -0.636", "H 0.034 1.374 0.206", "H 1.514 0.920 1.178", "H -0.471 0.167 2.042", "H -1.432 0.694 3.346", "H -1.354 -0.939 2.983", "H -2.142 0.111 1.931", "H -1.533 1.620 -0.339", "H -0.311 2.142 -1.262", "H -3.332 0.144 -0.654", "H -1.900 -0.353 -0.237", "H 1.128 2.572 -2.872", "H 1.126 1.156 -2.213"]}, "run_times": ["search by a learned potential (OrbMol-v2) plus a model of solvation (26 atoms): 602 s on 32 vCPUs (AMD EPYC).", "convergence of saddles, with the descents to their ends, by B3LYP-D4 in C-PCM water, in PySCF, 8 runs (26 atoms): 361 to 645 s each on 8 vCPUs (AMD EPYC, Intel Xeon).", "relaxation of the lowest candidates by B3LYP-D4 in C-PCM water, in PySCF, 5 runs (26 atoms): 42 to 342 s each on 8 vCPUs (AMD EPYC, Intel Xeon).", "vibrations by B3LYP-D4 in C-PCM water, in PySCF, 8 runs (26 atoms): 575 to 666 s each on 16 vCPUs (AMD EPYC, Intel Xeon).", "def2-TZVPD single points in PySCF, in four functionals in SMD water, and in ωB97M-V also in C-PCM and a vacuum, 13 runs (3 to 26 atoms): 18 to 888 s each on 4 vCPUs (AMD EPYC, Intel Xeon).", "search by a learned potential (OrbMol-v2) plus a model of solvation, 2 runs (3 to 9 atoms): 10 to 208 s each on 4 vCPUs (AMD EPYC).", "relaxation of the lowest candidates by B3LYP-D4 in C-PCM water, in PySCF, 3 runs (3 to 17 atoms): 17 to 159 s each on 4 vCPUs (AMD EPYC).", "vibrations by B3LYP-D4 in C-PCM water, in PySCF, 3 runs (3 to 17 atoms): 7 to 412 s each on 4 vCPUs (AMD EPYC).", "search by a learned potential (OrbMol-v2) plus a model of solvation (17 atoms): 461 s on 16 vCPUs (Intel Xeon)."]}